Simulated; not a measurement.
{"material": "Fd-3m YPt₂(111) on P6₃/mmc InSe(0001)", "family": "metals on semiconductors and insulators", "design": {"substrate": "InSe", "film": "YPt2", "fit": 1}, "method": "One abrupt interface between two stoichiometric slabs in vacuum, at 0 K, with the film strained to the substrate. Indices are on the axes of each space group's standard setting. Each crystal was relaxed beforehand in r²SCAN+rVV10 in VASP. The learned potential PET-MAD ranked its faces and endings, and with D3 chose the arrangement, and but for magnetic metals and some other magnets set the film's thinning and inner displacements and each slab's far face, which DFT holds as they are. r²SCAN+rVV10 in our DFT code (PAW, 480 eV, dipole correction) relaxed up to 6 Å on each side of the interface, and the same atoms of each slab alone, for up to three pairs of endings. The values are those of the pair with the highest work of separation less the cost of its two cuts, which is the potential's less what the bare slabs gain in DFT. Band edges are those of the unstrained bulk crystals in HSE06, plus any spin–orbit shift from r²SCAN in VASP, lined up by the atoms' potentials in each slab's middle, and followed to the interface along any field there.", "check_against_measurements": {"summary": "The barriers were compared with published measurements on 249 pairs, whatever face was measured and with a pair's two barriers related by its measured gap, and were 0.45 eV off for electrons and 0.53 for holes (root mean square), with the largest misses on wide gaps. Their differences between two substrates under one metal beat predicting none, though for electrons only narrowly without the gaps of over 5 eV, but those between two metals on one substrate didn't: they were 0.44 eV off against 0.38, though 70% of those measured at 0.2 eV or more had the right sign. The works were compared with those of 62 pairs, mostly from liquid drops on ceramics or glass and then raised by 28% (the median by which the solid metals' calculated surface energies exceed their liquids' measured surface tensions), and were 0.76 J/m² too high on average, most of all on nitrides, SiC and diamond, and their differences were worse than predicting none (1.04 against 0.54 J/m²). The dipole is unchecked. Where two metals' barriers were calculated to differ by 0.65 eV or more, the measured difference was typically a third of that, so a ranking of metals is the calculation's, and may not hold in real contacts. The 25 electron barriers that were calculated at 0.6 eV or less, with 1.5 eV or more for holes, were 0.5 eV too low on average. About a fifth of the library was added after this comparison: most of its magnets, ordered alloys and semimetals, every crystal of over 24 atoms, and those with Pr, Nd or a noble gas. Eleven electron barriers with those metals, seven of them Cr's, were then 0.77 eV off, or 0.43 without Cr on BN, which was 2.2 eV too low. Three more were stopped unfinished.", "properties": {"electron barrier": {"bar": "missed, with an error in a change of substrate of 0.63 eV, against a bar of 0.40 and 1.31 for predicting no change", "least_change_taken_as_resolved": "0.65 eV"}, "hole barrier": {"bar": "missed, with an error in a change of substrate of 0.80 eV, against a bar of 0.40 and 1.71 for predicting no change", "least_change_taken_as_resolved": "0.8 eV"}}, "failed": {"a barrier's change between two metals on one substrate": "an error of 0.44 eV, against a bar of 0.40 and 0.38 for predicting no change", "work of separation": "an error in a change of 1.04 J/m², against a bar of 0.45 and 0.54 for predicting no change"}}, "known_limit": "Against measurements of liquid metals on crystals with a gap, this method's works of separation did worse than predicting no change. They are those of ideal, clean faces, and can be many times the measured ones, above all on diamond, SiC and nitrides.", "warnings": ["Nothing tests how far the two crystals would react in time, or whether this interface could be grown. Other faces, endings or oxygen contents can give very different values."], "caution": "Some of these results are doubtful; see the notes after them.", "substrate": {"formula": "InSe", "space_group": "P6_3/mmc", "lattice_lengths_A": [4.026, 4.026, 16.911], "face": "(0001)", "cells_in_the_ending": 1, "outer_planes_before_relaxing": "Se, In at 1.3 Å", "on_the_relaxed_bare_face": "each element's outermost atom lies at a depth of 0.0 Å for Se and 1.3 Å for In", "hse06_gap_eV": 1.12, "r2scan_rvv10_gap_without_spin_orbit_coupling_eV": 0.81, "spin_orbit_coupling_included": true, "bare_ionisation_energy_eV": 5.69, "bare_electron_affinity_eV": 4.57}, "film": {"formula": "YPt2", "space_group": "Fd-3m", "lattice_lengths_A": [7.633, 7.633, 7.633], "face": "(111)", "cells_in_the_ending": 1, "outer_planes_before_relaxing": "Y, Pt at 0.6 Å, Y at 1.1 Å, Pt₃ at 2.8 Å", "on_the_relaxed_bare_face": "each element's outermost atom lies at a depth of 0.0 Å for Y and 0.5 Å for Pt", "note": "The lattice lengths are the unstrained crystal's, and the bare levels the strained film's.", "bare_work_function_eV": 3.8}, "fit": "4 cells of YPt₂(111) on 7 of InSe(0001), with [01-1] along [5-4-10], in 98.2 Å² and 156 atoms; the film is strained by −1.3% and −1.3% in the plane and +1.1% along its normal", "values": {"electron_barrier_eV": 0.71, "hole_barrier_eV": 0.42, "work_of_separation_J_per_m2": 1.48, "shortest_distance_across_A": 2.43, "interface_dipole_eV": -1.48}, "standard_errors": {}, "definitions": {"electron_barrier_eV": "The substrate's conduction edge less the Fermi level.", "hole_barrier_eV": "The Fermi level less the substrate's valence edge.", "work_of_separation_J_per_m2": "The energy to part the interface into two relaxed slabs, with the film still strained.", "shortest_distance_across_A": "The shortest distance between an atom of the substrate and one of the film.", "interface_dipole_eV": "How far joining raises the film's levels against the substrate's, from where a common vacuum level puts them."}, "search": ["the learned potential PET-MAD, with D3's dispersion, relaxed 48 placings of 3 pairs of endings, and has a work of separation of 1.59 J/m² for this one", "InSe ends, before relaxing and in one cell of its face, in Se, In at 1.3 Å", "YPt₂ ends, before relaxing and in one cell of its face, in Y, Pt at 0.6 Å, Y at 1.1 Å, Pt₃ at 2.8 Å"], "other_endings": ["in the same DFT with YPt₂ ending in Y, Pt₃ at 1.7 Å, which ranks 0.45 J/m² behind: electron barrier 0.26 eV, hole barrier 0.87 eV, dipole −2.19 eV and work of separation 1.02 J/m², with a bare work function of 2.63 eV for YPt₂ and Pt–Se nearest across (its joined cell's furthest atom, of Se, moved 1.71 Å; less sure, for a rearranged joined cell)", "in the same DFT with YPt₂ ending in Pt₃, Y at 1.7 Å, Pt at 2.2 Å, Y at 2.8 Å, which ranks 0.72 J/m² behind: electron barrier −0.10 eV, hole barrier 1.23 eV, dipole +0.49 eV and work of separation 0.74 J/m², with a bare work function of 4.95 eV for YPt₂ and Pt–Se nearest across (its joined cell's furthest atom, of Y, moved 0.30 Å; less sure, for charge in r²SCAN's own bands and a negative barrier)"], "bonding": "shortest distance across 2.43 Å (Pt–Se, the film's atom first); contacts within 1.17 times their covalent radii and 0.7 Å of both atoms' shortest: Pt–Se 5.1 per nm² at 2.43–2.67 Å, Y–Se 18.3 per nm² at 2.75–3.02 Å, Y–In 3.1 per nm² at 3.13–3.32 Å", "structure": {"cell_A": [[-2.013, 10.459, 0.0], [-8.051, -6.973, 0.0], [0.0, 0.0, 50.4]], "symbols": "Se In In Se Se In In Se Se In In Se Se In In Se Se In In Se Se In In Se Se In In Se Se In In Se Se In In Se Se In In Se Se In In Se Se In In Se Se In In Se Se In In Se Se In In Se Se In In Se Se In In Se Se In In Se Se In In Se Se In In Se Se In In Se Pt Pt Pt Y Pt Y Pt Pt Pt Y Pt Y Pt Pt Pt Y Pt Y Pt Pt Pt Y Pt Y Pt Pt Pt Y Pt Y Pt Pt Pt Y Pt Y Pt Pt Pt Y Pt Y Pt Pt Pt Y Pt Y Pt Pt Pt Y Pt Y Pt Pt Pt Y Pt Y Pt Pt Pt Y Pt Y Pt Pt Pt Y Pt Y", "substrate_atoms": 84, "positions_from_the_learned_potential_A": [[-6.03, -1.16, 7.07], [-4.02, -2.32, 8.34], [-4.03, -2.32, 11.14], [-6.04, -1.16, 12.4], [-4.03, -2.32, 15.53], [-6.04, -1.16, 16.8], [-6.04, -1.16, 19.59], [-4.03, -2.32, 20.86], [-6.04, -1.16, 23.99], [-4.02, -2.33, 25.27], [-4.63, -2.35, 28.06], [-6.97, -2.2, 30.55], [-8.04, 2.33, 7.07], [-6.03, 1.17, 8.34], [-6.04, 1.16, 11.14], [-8.05, 2.32, 12.4], [-6.04, 1.16, 15.53], [-8.05, 2.32, 16.8], [-8.05, 2.32, 19.59], [-6.04, 1.16, 20.86], [-8.05, 2.32, 23.99], [-6.07, 1.2, 25.27], [-6.44, 0.11, 27.87], [-7.45, 1.31, 30.54], [-4.02, 2.33, 7.07], [-2.01, 1.17, 8.34], [-2.01, 1.16, 11.14], [-4.03, 2.32, 12.4], [-2.01, 1.16, 15.53], [-4.03, 2.32, 16.8], [-4.03, 2.32, 19.59], [-2.01, 1.16, 20.86], [-4.03, 2.32, 23.99], [-2.01, 1.17, 25.28], [-1.03, 2.06, 27.83], [-3.76, 2.33, 29.71], [-6.03, 5.82, 7.07], [-4.02, 4.66, 8.34], [-4.03, 4.65, 11.14], [-6.04, 5.81, 12.4], [-4.03, 4.65, 15.53], [-6.04, 5.81, 16.8], [-6.04, 5.81, 19.59], [-4.03, 4.65, 20.86], [-6.04, 5.81, 23.99], [-4.02, 4.66, 25.24], [-4.33, 4.54, 28.16], [-6.68, 5.47, 29.09], [-8.04, -4.64, 7.07], [-8.05, 4.66, 8.34], [-8.05, 4.65, 11.14], [-8.05, -4.65, 12.4], [-8.05, 4.65, 15.53], [-8.05, -4.65, 16.8], [-8.05, -4.65, 19.59], [-8.05, 4.65, 20.86], [-8.05, -4.65, 23.99], [-8.07, 4.65, 25.31], [-8.59, 3.74, 27.97], [-0.17, 0.88, 30.67], [-2.01, 5.82, 7.07], [-8.05, -2.32, 8.34], [-8.05, -2.32, 11.14], [-2.01, 5.81, 12.4], [-8.05, -2.32, 15.53], [-2.01, 5.81, 16.8], [-2.01, 5.81, 19.59], [-8.05, -2.32, 20.86], [-2.01, 5.81, 23.99], [-8.0, -2.35, 25.27], [-8.71, -1.91, 28.02], [-3.07, 5.79, 30.46], [-2.01, -1.16, 7.07], [-2.01, 8.14, 8.34], [-2.01, 8.13, 11.14], [-2.01, -1.16, 12.4], [-2.01, 8.13, 15.53], [-2.01, -1.16, 16.8], [-2.01, -1.16, 19.59], [-2.01, 8.13, 20.86], [-2.01, -1.16, 23.99], [-2.01, 8.14, 25.26], [-1.57, 7.93, 28.0], [-2.8, -1.53, 29.9], [-5.26, 2.63, 43.33], [-3.27, 4.34, 43.33], [-2.78, 1.77, 43.33], [-4.77, 0.01, 42.17], [-6.78, 2.33, 41.18], [-3.76, 2.91, 40.71], [-8.3, 2.04, 39.01], [-6.28, 3.78, 39.0], [-5.78, 1.17, 39.0], [-3.77, 2.91, 37.35], [-4.76, 0.03, 36.84], [-6.77, 2.34, 36.31], [-2.18, 3.15, 34.38], [-4.25, 1.46, 34.66], [-4.7, 4.07, 34.46], [-6.86, 2.29, 33.06], [-3.92, 2.61, 32.21], [-4.95, -0.03, 30.9], [-0.22, 0.89, 43.33], [-6.29, -4.37, 43.33], [-7.81, 3.51, 43.33], [-1.75, 8.72, 42.17], [-1.75, 0.59, 41.18], [-6.78, -5.8, 40.71], [-3.26, 0.3, 39.01], [-1.25, 2.04, 39.0], [-0.75, -0.57, 39.0], [-6.79, -5.81, 37.35], [-1.84, 8.67, 36.78], [-1.76, 0.58, 36.29], [-7.21, 4.96, 34.63], [-9.25, 3.25, 34.7], [-7.72, -4.63, 34.7], [-1.81, 0.58, 33.01], [-8.56, 4.7, 32.42], [-2.18, 8.52, 31.04], [-4.25, -2.6, 43.33], [-2.27, -0.88, 43.33], [-3.78, 7.0, 43.33], [-5.78, 5.24, 42.17], [-5.78, -2.9, 41.18], [-2.76, -2.31, 40.71], [-7.29, -3.19, 39.01], [-5.28, -1.45, 39.0], [-4.77, -4.06, 39.0], [-2.76, -2.32, 37.35], [-5.7, 5.24, 36.78], [-5.75, -2.91, 36.31], [-3.2, 8.5, 34.34], [-5.18, 6.7, 34.5], [-3.74, -1.19, 34.72], [-5.95, -2.87, 33.05], [-3.1, -2.15, 32.28], [-5.71, 5.33, 31.81], [-1.23, 6.12, 43.33], [-7.3, 0.86, 43.33], [-6.8, -1.72, 43.33], [-0.75, 3.5, 42.17], [-2.76, 5.82, 41.18], [-7.79, -0.57, 40.71], [-4.27, 5.53, 39.01], [-2.26, 7.27, 39.0], [-1.75, 4.66, 39.0], [-7.79, -0.58, 37.35], [-0.84, 3.51, 36.78], [-2.77, 5.82, 36.34], [-6.26, -0.29, 34.67], [-8.28, -2.01, 34.63], [-8.76, 0.62, 34.61], [-2.61, 5.81, 33.18], [-7.8, -0.54, 32.34], [-1.36, 3.47, 30.87]], "relaxed_positions_A": [[-6.03, -1.16, 7.07], [-4.02, -2.32, 8.34], [-4.03, -2.32, 11.14], [-6.04, -1.16, 12.4], [-4.03, -2.32, 15.53], [-6.04, -1.16, 16.8], [-6.04, -1.16, 19.59], [-4.03, -2.32, 20.86], [-6.04, -1.16, 23.99], [-4.01, -2.33, 25.25], [-4.52, -2.28, 28.06], [-6.91, -2.24, 30.6], [-8.04, 2.33, 7.07], [-6.03, 1.17, 8.34], [-6.04, 1.16, 11.14], [-8.05, 2.32, 12.4], [-6.04, 1.16, 15.53], [-8.05, 2.32, 16.8], [-8.05, 2.32, 19.59], [-6.04, 1.16, 20.86], [-8.05, 2.32, 23.99], [-6.06, 1.2, 25.28], [-6.48, -0.0, 27.83], [-7.37, 1.33, 30.5], [-4.02, 2.33, 7.07], [-2.01, 1.17, 8.34], [-2.01, 1.16, 11.14], [-4.03, 2.32, 12.4], [-2.01, 1.16, 15.53], [-4.03, 2.32, 16.8], [-4.03, 2.32, 19.59], [-2.01, 1.16, 20.86], [-4.03, 2.32, 23.99], [-2.03, 1.17, 25.31], [-1.14, 2.15, 27.82], [-3.78, 2.33, 29.71], [-6.03, 5.82, 7.07], [-4.02, 4.66, 8.34], [-4.03, 4.65, 11.14], [-6.04, 5.81, 12.4], [-4.03, 4.65, 15.53], [-6.04, 5.81, 16.8], [-6.04, 5.81, 19.59], [-4.03, 4.65, 20.86], [-6.04, 5.81, 23.99], [-4.01, 4.65, 25.21], [-4.37, 4.53, 28.11], [-6.71, 5.54, 29.09], [-8.04, -4.64, 7.07], [-8.05, 4.66, 8.34], [-8.05, 4.65, 11.14], [-8.05, -4.65, 12.4], [-8.05, 4.65, 15.53], [-8.05, -4.65, 16.8], [-8.05, -4.65, 19.59], [-8.05, 4.65, 20.86], [-8.05, -4.65, 23.99], [-8.06, 4.64, 25.27], [-8.74, 3.95, 27.97], [-0.22, 0.86, 30.78], [-2.01, 5.82, 7.07], [-8.05, -2.32, 8.34], [-8.05, -2.32, 11.14], [-2.01, 5.81, 12.4], [-8.05, -2.32, 15.53], [-2.01, 5.81, 16.8], [-2.01, 5.81, 19.59], [-8.05, -2.32, 20.86], [-2.01, 5.81, 23.99], [-8.02, -2.35, 25.27], [-8.78, -1.88, 27.98], [-3.08, 5.82, 30.45], [-2.01, -1.16, 7.07], [-2.01, 8.14, 8.34], [-2.01, 8.13, 11.14], [-2.01, -1.16, 12.4], [-2.01, 8.13, 15.53], [-2.01, -1.16, 16.8], [-2.01, -1.16, 19.59], [-2.01, 8.13, 20.86], [-2.01, -1.16, 23.99], [-2.01, 8.13, 25.28], [-1.61, 8.01, 28.06], [-2.75, -1.46, 29.93], [-5.24, 2.63, 43.34], [-3.26, 4.35, 43.34], [-2.76, 1.77, 43.34], [-4.76, 0.01, 42.18], [-6.77, 2.33, 41.19], [-3.75, 2.92, 40.72], [-8.28, 2.04, 39.02], [-6.27, 3.78, 39.02], [-5.76, 1.17, 39.02], [-3.75, 2.91, 37.36], [-4.75, 0.04, 36.85], [-6.77, 2.36, 36.32], [-2.22, 3.12, 34.46], [-4.32, 1.47, 34.65], [-4.72, 4.08, 34.44], [-6.87, 2.27, 33.07], [-3.89, 2.63, 32.22], [-4.9, -0.03, 31.0], [-0.21, 0.89, 43.34], [-6.28, -4.37, 43.34], [-7.8, 3.51, 43.34], [-1.74, 8.73, 42.18], [-1.74, 0.59, 41.19], [-6.77, -5.8, 40.72], [-3.25, 0.3, 39.02], [-1.24, 2.04, 39.02], [-0.73, -0.57, 39.02], [-6.77, -5.8, 37.36], [-1.82, 8.67, 36.79], [-1.74, 0.58, 36.32], [-7.22, 4.97, 34.68], [-9.25, 3.24, 34.7], [-7.74, -4.65, 34.72], [-1.85, 0.58, 33.08], [-8.53, 4.68, 32.43], [-2.13, 8.52, 31.1], [-4.23, -2.6, 43.34], [-2.25, -0.88, 43.34], [-3.77, 7.0, 43.34], [-5.76, 5.24, 42.18], [-5.76, -2.9, 41.19], [-2.74, -2.31, 40.72], [-7.28, -3.19, 39.02], [-5.26, -1.44, 39.02], [-4.76, -4.06, 39.02], [-2.74, -2.32, 37.36], [-5.67, 5.24, 36.8], [-5.75, -2.92, 36.32], [-3.21, 8.49, 34.35], [-5.2, 6.7, 34.5], [-3.75, -1.18, 34.73], [-5.96, -2.9, 33.09], [-3.08, -2.19, 32.29], [-5.72, 5.32, 31.84], [-1.22, 6.12, 43.34], [-7.28, 0.86, 43.34], [-6.79, -1.72, 43.34], [-0.73, 3.5, 42.18], [-2.74, 5.82, 41.19], [-7.78, -0.57, 40.72], [-4.26, 5.53, 39.02], [-2.24, 7.27, 39.02], [-1.74, 4.66, 39.02], [-7.78, -0.58, 37.36], [-0.82, 3.51, 36.8], [-2.76, 5.83, 36.35], [-6.29, -0.32, 34.71], [-8.32, -2.02, 34.63], [-8.77, 0.61, 34.6], [-2.61, 5.78, 33.18], [-7.81, -0.55, 32.33], [-1.37, 3.48, 30.81]], "largest_force_eV_per_A": 0.044}, "notes_on_the_results": {"warnings": ["The joined cell has rearranged, moving an atom of Se in InSe by 2.1 Å, and another search could end elsewhere.", "The crystals have begun to react or mix, and the values include that. These atoms have lost at least half of their shortest bonds to their own crystal, and are bonded to the other: 2 Se of InSe (from In to Pt) and 1 Se of InSe (from In to Y)."]}, "run_times": ["structure search with the learned potential PET-MAD and D3 (156 atoms): 326 s on 16 vCPUs (Intel Xeon).", "r²SCAN+rVV10 potentials and edges of a bulk crystal in our DFT code (8 atoms): 8 s on 16 vCPUs (Intel Xeon).", "HSE06 band edges of a bulk crystal in our DFT code (8 atoms): 14 s on 16 vCPUs (Intel Xeon).", "r²SCAN+rVV10 relaxation of a slab in our DFT code, 8 runs (72 to 156 atoms): 50 to 1,722 s each on 16 vCPUs (AMD EPYC).", "r²SCAN+rVV10 single point of a slab in our DFT code, 3 runs (156 atoms): 247 to 294 s each on 60 vCPUs (AMD EPYC).", "r²SCAN+rVV10 single point of a slab in our DFT code, 4 runs (72 to 84 atoms): 46 to 172 s each on 16 vCPUs (AMD EPYC).", "r²SCAN+rVV10 relaxation of a slab in our DFT code (72 atoms): 487 s on 16 vCPUs (AMD EPYC)."]}